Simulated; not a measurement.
{"formula": "Li2Pt(OH)6", "space_group": "P2_1/c", "property": "effective masses", "method": {"name": "r²SCAN without spin–orbit coupling or phonons, as the bare bands' conductivity masses, averaged over each edge's carriers at 300 K", "program": "The DFT code and BoltzTraP2 26.3.1"}, "notes": ["A carrier's mass is the harmonic mean over directions.", "The distance to the next band is the least at one k-point, among the states within 0.1 eV of the edge.", "Values are capped at 50 mₑ. A heavier mass is only rough, and the interpolation's noise can make it far too light.", "Coordinates of k are in the reciprocal axes of the conventional cell.", "The remaining notes are on the crystal's structure and ground state.", "In our tests on compounds of Rh, Ir, Pd, Pt or Au with oxygen or a halogen, the gap in r²SCAN was typically 30 to 50% narrower than HSE06's, which may itself be too wide."], "caution": "Some of these results are doubtful; see the notes after them.", "structure": {"cell": {"a": 5.061, "b": 5.336, "c": 9.85, "beta": 113.94}, "sites": [["Li", "4e", 0.4419, 0.2392, 0.8449], ["Pt", "2a", 0, 0, 0], ["O", "4e", 0.0833, 0.2513, 0.3693], ["O", "4e", 0.2375, 0.736, 0.9534], ["O", "4e", 0.383, 0.0916, 0.1639], ["H", "4e", 0.0657, 0.7391, 0.7313], ["H", "4e", 0.1409, 0.5723, 0.9334], ["H", "4e", 0.492, 0.181, 0.1164]], "relaxed_in": "r²SCAN", "starting_structure": "a guess, made by putting other elements into another crystal's structure, and relaxing or resizing it with learned potentials"}, "values": {"electron_mass_mₑ": 1.9, "electron_masses_by_direction_mₑ": {"along b": 1.1, "along a": 1.6, "normal to the ab plane": "over 50"}, "electron_density_of_states_mass_mₑ": 4.5, "effective_density_of_conduction_states_at_300_K_per_cm3": 2.4e+20, "conduction_bottom_at": "zone-boundary point k = (0.5, 0.5, −0.5)", "distance_to_the_next_conduction_band_eV": 0.0, "hole_mass_mₑ": 16, "hole_masses_by_direction_mₑ": {"at 2° from a": 10, "along b": 16, "at 2° from the normal to the ab plane": 33}, "hole_density_of_states_mass_mₑ": 19, "effective_density_of_valence_states_at_300_K_per_cm3": 2.1e+21, "valence_top_at": "zone-boundary point k = (0, 0.5, 0.5)", "distance_to_the_next_valence_band_eV": 0.0}, "ground_state": {"method": "r²SCAN", "program": "dft", "energy_above_hull_meV_per_atom": 0, "magnetic_order": "none"}, "notes_on_the_results": {"notes": ["Electrons, whose edge lies at the zone-boundary point k = (0.5, 0.5, −0.5): 1.05 mₑ along b, 1.64 along a and 75 normal to the ab plane, with a harmonic mean of 1.91. Their density-of-states mass, with all bands and valleys, is 4.45 mₑ. Two bands meet at the edge, to within 5 meV.", "Two bands meet at the valence top, to within 5 meV."], "on_the_method": {"known_error": "We have no test on bands as narrow as its holes', whose masses depend strongly on the functional, and whose real carriers often hop as small polarons."}}, "run_times": {"this_property": ["r²SCAN single point with band energies, 5 runs (30 atoms, 36 k-points): from 10 s (bands at 73 k-points) to 20 s (bands at 295 k-points) on 16 vCPUs (Intel Xeon), summing to 70 s.", "r²SCAN single point with band energies (30 atoms, 36 k-points, bands at 1 k-point): 11 s on 4 vCPUs (Intel Xeon).", "BoltzTraP2, band interpolation and Boltzmann transport (30 atoms, 8 bands, 583 irreducible k-points): 8 s on 4 vCPUs (Intel Xeon).", "Together these used 20 vCPU-minutes."]}}